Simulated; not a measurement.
{"series": "Local modes of Si_Hf–O_i(-2) across hosts", "what_changes": "the host", "about": "These values are gathered from the members' own records, and the series may have further members that aren't given here. A pair of members is compared in the methods that have both. The methods disagree on it if two put it in opposite orders, each by more than any stated margin, and it's otherwise too close to tell if one is within that margin. Signs are counted likewise. A percentage is null where the mean size is within the margin. Agreement between methods doesn't show that they're right.", "quantities": [{"quantity": "the harmonic wavenumber of the highest local vibrational mode of the defect's light atoms and their neighbours, in cm⁻¹", "methods_and_checks": ["Plane-wave PAW DFT in VASP, by finite displacements, in cells of 64 to 224 sites. Each method relaxes the defect itself, on one fixed lattice. A mode counts as local only outside the host's phonon bands, so a defect with none may still vibrate faster than one whose mode lies in a gap between them. Another method's value is for the mode that is highest in r²SCAN, though it may not be that method's own highest. It's r²SCAN's value times their ratio, which may be from a smaller cell or fewer k-points. A small v is a vacancy. For modes of heavier atoms, r²SCAN passed a check against 45 measured lines in semiconductors, with none in an oxide. It found no mode for one. Its harmonic values of the rest were 2.0% off on average and 9% at worst, and its changes between defects in one host were 8% off, with the right sign in 269 of the 270 that were over 3%. HSE06 was about 2% off, and PBEsol and RPBE 3 to 4% too low."], "members": [{"member": "Hf₀.₅Zr₀.₅O₂ in hafnia's polar orthorhombic form, with Hf and Zr in alternate (001) planes", "note": "In r²SCAN it lies 10% above the host's phonon bands. The light atom with the largest share is O (56%), which is nearest to Si at 1.65 Å and Hf at 2.22 Å.", "r²SCAN": 862.0, "HSE06": 870.0, "PBEsol": 833.0, "RPBE": 837.0}, {"member": "monoclinic HfO₂", "note": "In r²SCAN it lies 18% above the host's phonon bands. The light atom with the largest share is Si (15%), which is nearest to O at 1.64 Å and O at 1.65 Å.", "r²SCAN": 972.0, "HSE06": 976.0, "PBEsol": 940.0, "RPBE": 951.0}, {"member": "polar orthorhombic HfO₂", "note": "In r²SCAN it lies 9% above the host's phonon bands. The light atom with the largest share is O (53%), which is nearest to Si at 1.66 Å and Hf at 2.18 Å.", "r²SCAN": 858.0, "HSE06": 866.0, "PBEsol": 828.0, "RPBE": 834.0}], "agreement": {"margin": 10.0, "all methods": {"on_each_member's_sign": {"agree": 3, "disagree": 0}, "on_each_pair's_order": {"agree": 2, "disagree": 0, "too_close_to_tell": 1}}, "HSE06 against r²SCAN": {"on_each_member's_sign": {"agree": 3, "disagree": 0}, "on_each_pair's_order": {"agree": 2, "disagree": 0, "too_close_to_tell": 1}, "mean_difference": 6.67, "mean_absolute_difference_as_percent_of_the_mean_size": 0.7, "mean_absolute_difference_in_changes_between_members_as_percent_of_their_mean_size": 3.5}, "PBEsol against r²SCAN": {"on_each_member's_sign": {"agree": 3, "disagree": 0}, "on_each_pair's_order": {"agree": 2, "disagree": 0, "too_close_to_tell": 1}, "mean_difference": -30.3, "mean_absolute_difference_as_percent_of_the_mean_size": 3.4, "mean_absolute_difference_in_changes_between_members_as_percent_of_their_mean_size": 2.6}, "RPBE against r²SCAN": {"on_each_member's_sign": {"agree": 3, "disagree": 0}, "on_each_pair's_order": {"agree": 2, "disagree": 0, "too_close_to_tell": 1}, "mean_difference": -23.3, "mean_absolute_difference_as_percent_of_the_mean_size": 2.6, "mean_absolute_difference_in_changes_between_members_as_percent_of_their_mean_size": 3.5}}}]}